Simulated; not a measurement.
{"property": "local vibrational modes of a defect", "host": "4H-SiC", "formula": "SiC", "defect": "O on a site of C paired with an interstitial F", "symbol": "O_C–F_i", "charge": "0", "space_group_of_the_host": "P6_3mc", "series": ["Local modes of O on a site of C paired with another defect, in 4H-SiC", "Local modes of O_C–F_i in 4H-SiC, by charge", "Local modes of O_C–F_i(0) across hosts"], "method": "Every value is calculated by DFT, and not measured, in the plane-wave PAW program VASP 6.6.1, and is in the meta-GGA r²SCAN unless it's under another method's name. The cell has 160 sites, on the lattice of r²SCAN in our DFT code, with one mean-value k-point, a cutoff of 500 eV and the PAW files C_GW_new, F_GW_new, O_GW_new and Si. Each run began with a rough one in PBEsol. The form and spin that it starts from were the lowest at this charge in HSE06, in a search of many sites, shapes and spins in our DFT code, on an earlier build, in which this charge is stable for some Fermi levels. That leaves out states whose carrier spreads into the host's bands. Such a search misses a lower form in about 4% of cases. r²SCAN relaxed that start, and moved each light atom (O#2 and F#1) by ±0.02 Å along three axes. The other force constants began as the perfect supercell's in r²SCAN, with guessed springs for new bonds. Those that a local mode needs were then calculated, by further moves along it, until at least 95% of it lay along calculated moves. That analysis is by our own code. To compare methods, the GGAs PBEsol and RPBE were each set to relax the defect in that cell, and to move it there along the highest of those modes, up to three (only the highest of a degenerate set), allowing for a small change in their shape. All keep that one lattice. Each method's own would change its values. There is no dispersion term, spin–orbit coupling, temperature or zero-point expansion of the lattice.", "lab_check": "For modes of heavier atoms, r²SCAN passed a check against 45 measured lines in semiconductors, with none in an oxide. It found no mode for one. Its harmonic values of the rest were 2.0% off on average and 9% at worst, and its changes between defects in one host were 8% off, with the right sign in 269 of the 270 that were over 3%. HSE06 was about 2% off, and PBEsol and RPBE 3 to 4% too low. Over both H and heavier atoms, 45 isotope shifts were 4.6% off. Most of the measured lines were read in abstracts, reviews and tables, and no mode in a gap of the host's bands was among them.", "known_error": "Most defects' modes in such crystals differ by under 3% between this cell and a smaller one. But among those for which the smaller was given up, as here, they differed by up to 15%, and no cell larger than this one was tried. Harder PAW files at 950 eV changed 115 defects' modes by 0.5% on average and 7% at most. Moving every atom changed three defects' by at most 0.2%. A mode near a band's edge can count as local in one cell and not in another, and one can be missed if it's weakly localised, above all in a gap, or if it lies mostly on a displaced neighbour. Under 1,000 cm⁻¹ HSE06's values, which come from its forces, are now and then rough. ", "definitions": "A local mode here lies outside the perfect crystal's phonon bands (over 1% above their top, or in a gap and 2.5% clear of them), and has at least 30% of its kinetic energy on the light atoms and their neighbours. The defect's other atoms may have modes of their own, which are given apart, and only where they were calculated and lie over 2% above the bands. The point group is that of the atoms within about 3 Å of the defect, to 0.05 Å. Modes that it makes degenerate are given as one, at their mean, since the cell's shape and its k-points can split them, and can lower the point group too. Wavenumbers are harmonic unless they're called anharmonic, and are for each element's commonest isotope. Whether a mode shows in infrared absorption or Raman scattering isn't calculated. A light atom's force constants and own wavenumbers are with every other atom held, along its three principal axes, and aren't lines of a spectrum. Its quartiles are those of the wavenumbers among which its kinetic energy along that axis is shared once all atoms move. Inside the host's bands these are rough, since they rest mostly on the perfect crystal's force constants, and are no sharp lines. A small v is a vacancy.", "notes": ["A smaller cell, of 96 sites, was tried first and given up. A light atom's bond came out 3.3% off the search's.", "In a cell of 96 sites with one k-point its structure, its electrons or its highest mode changed, so the methods aren't compared there, and HSE06 wasn't run.", "Its values may then still depend on the cell's size and the k-points.", "PBEsol has no values, as by our test it relaxed to another structure, or put the unpaired electrons elsewhere.", "RPBE has no values, as by our test it relaxed to another structure, or put the unpaired electrons elsewhere."], "structure_in_r²SCAN": {"shape": "One F lies between the sites, with 2 Si at 1.67 to 1.98 Å and 1 O at 2.08 Å. One O lies 0.88 Å from a 4-fold site of C, with 2 Si at 1.63 Å and 1 F at 2.08 Å. Those two atoms are 2.08 Å apart.", "point_group": "Cs", "atoms_Å": {"F#1": "0.000 0.000 0.000", "O#2": "-1.427 0.808 1.280", "Si#3": "-2.510 -0.389 1.499", "Si#4": "-0.925 2.342 1.499", "Si#5": "-0.716 0.403 -1.455", "Si#6": "1.129 -0.660 1.484"}, "largest_force_left_eV/Å": 0.009}, "electrons_in_r²SCAN": {"net_spin_μB": 1, "moments_in_the_atoms'_spheres_μB": {"Si#6": 0.14}, "least_gap_within_one_spin_at_the_k_point_eV": 0.75, "energies_of_other_net_spins_above_it_unrelaxed_eV": {"3 μB": 3.07}}, "top_of_the_host's_phonon_bands_in_r²SCAN": "956 cm⁻¹, from the force constants of a perfect cell of 160 sites. Those lack the long-range field of the longest longitudinal optical waves, which may lie higher, or in a gap. Without that field a gap among the optical bands can also close, and a mode in it then isn't listed.", "local_modes": [{"r²SCAN_wavenumber_cm⁻¹": 1058, "degeneracy": 1, "lies": "11% above the host's phonon bands", "motion": "O#2 moves to and fro between Si#3 and Si#4, lengthening one distance as it shortens the other: an asymmetric stretch.", "shares_of_its_kinetic_energy": {"O#2": 0.74, "Si#3": 0.09, "Si#4": 0.09}, "moves_for_a_longest_of_1": {"O#2": "0.50 0.86 0.00", "Si#3": "-0.17 -0.21 0.02", "Si#4": "-0.10 -0.24 -0.02"}, "changes_of_bonds_with_those_moves": {"O#2–Si#3": 1.24, "O#2–Si#4": -1.23}, "direction_of_O#2's_move": "90° from the c axis", "isotopes_in_r²SCAN": [{"change": "¹⁸O in place of ¹⁶O at O#2", "wavenumber_cm⁻¹": 1014, "shift_cm⁻¹": -43.4}]}], "light_atoms_in_r²SCAN": [{"atom": "O#2", "neighbours_Å": {"Si#3": 1.628, "Si#4": 1.63}, "angle_between_them_°": 152, "principal_axes": [{"axis": "-0.50 -0.86 0.00", "force_constant_eV/Å²": 52.0, "own_wavenumber_cm⁻¹": 940, "quartiles_cm⁻¹": [930, 1060, 1060]}, {"axis": "-0.69 0.40 0.61", "force_constant_eV/Å²": 18.4, "own_wavenumber_cm⁻¹": 560, "quartiles_cm⁻¹": [220, 570, 740]}, {"axis": "0.53 -0.30 0.80", "force_constant_eV/Å²": 5.76, "own_wavenumber_cm⁻¹": 313, "quartiles_cm⁻¹": [200, 260, 330]}]}, {"atom": "F#1", "neighbours_Å": {"Si#5": 1.671, "Si#6": 1.978, "O#2": 2.08}, "principal_axes": [{"axis": "0.01 -0.02 1.00", "force_constant_eV/Å²": 19.7, "own_wavenumber_cm⁻¹": 531, "quartiles_cm⁻¹": [260, 540, 630]}, {"axis": "0.87 -0.50 -0.02", "force_constant_eV/Å²": 12.6, "own_wavenumber_cm⁻¹": 424, "quartiles_cm⁻¹": [180, 310, 550]}, {"axis": "0.50 0.87 0.01", "force_constant_eV/Å²": 5.2, "own_wavenumber_cm⁻¹": 273, "quartiles_cm⁻¹": [180, 220, 270]}]}], "bonds_by_method_Å": {"mean from O#2 to Si#3 and Si#4": {"r²SCAN": 1.629}, "F#1–Si#5": {"r²SCAN": 1.671}}, "host_crystal": {"primitive_cell_Å": ["3.0779 0.0000 0.0000", "-1.5390 2.6655 0.0000", "0.0000 0.0000 10.0772"], "supercell_matrices": {"160 sites": [[0, 4, 0], [2, -1, -1], [-5, -2, 0]]}}, "run_times": ["r²SCAN relaxation, force constants and local modes, in VASP, in the small cell (97 atoms): 3,318 s on 16 vCPUs (Intel Xeon).", "r²SCAN relaxation, force constants and local modes, in VASP, in the main cell (161 atoms): 6,189 s on 32 vCPUs (Intel Xeon).", "r²SCAN relaxation and displacements, in VASP, in the small cell (97 atoms): 1,429 s on 16 vCPUs (Intel Xeon).", "PBEsol relaxation and displacements, in VASP, in the main cell (161 atoms): 2,289 s on 16 vCPUs (AMD EPYC).", "RPBE relaxation and displacements, in VASP, in the main cell (161 atoms): 2,385 s on 16 vCPUs (AMD EPYC).", "r²SCAN single point at another spin, in VASP, in the main cell (161 atoms): 454 s on 16 vCPUs (AMD EPYC)."]}